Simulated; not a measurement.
{"formula": "PtSiP", "space_group": "Pbca", "property": "electric field gradients and quadrupole couplings", "method": {"name": "r²SCAN", "program": "dft", "known_error": "In our tests on 74 crystals, 83 quadrupole couplings of various elements lay typically 10% from the measured ones, and within 25% four times in five, though small ones can be far off."}, "notes": ["The gradients are for atoms at rest. Vzz is the tensor's principal value of largest size.", "Spin–orbit coupling is left out, which can move the gradients at and beside Pt. In our tests it moved some heavy elements' by next to nothing, and Bi's in Bi₂Se₃ by over half."], "caution": "Some of these results are doubtful; see the notes after them.", "values": {"sites": {"Pt": {"Vzz_1e21_V_per_m2": null}, "Si": {"Vzz_1e21_V_per_m2": 6.43, "asymmetry": 0.57}, "P": {"Vzz_1e21_V_per_m2": 3.09, "asymmetry": 0.94, "Vzz_axis": "at 84° to its shortest bond (to Si)"}}}, "structure": {"cell": {"a": 5.968, "b": 5.974, "c": 10.747}, "sites": [["Pt", "8c", 0.0041, 0.1173, 0.1173], ["Si", "8c", 0.1308, 0.2421, 0.4183], ["P", "8c", 0.1142, 0.5017, 0.1722]], "relaxed_in": "r²SCAN", "starting_structure": "a guess, made by putting other elements into another crystal's structure, and relaxing or resizing it with learned potentials"}, "ground_state": {"method": "r²SCAN", "program": "dft", "energy_above_hull_meV_per_atom": 35, "magnetic_order": "none"}, "notes_on_the_results": {"notes": ["In 10²¹ V/m², Vzz comes out as +18.4 (asymmetry 0.31) at Pt. That isn't given as a value, since it's what is left of large parts that cancel, on which our codes have disagreed.", "By Löwdin's projections, P's p orbital along the axis of Vzz holds 1.19 electrons, and the two across it 1.22 each on average. These counts move charge from anions to cations, so they compare only between sites with like neighbours, and to about 0.03 electron. In our tests an imbalance of under 0.2 electron followed the gradient poorly.", "Where the asymmetry is near 1, Vzz's sign and axis say little.", "The remaining notes are on the crystal's structure and ground state.", "In r²SCAN, a gap as narrow as this crystal's is often half the real one, or less."]}, "run_times": {"this_property": ["r²SCAN single point with electric field gradients (24 atoms, 100 k-points): 28 s on 4 vCPUs (Intel Xeon).", "r²SCAN single point (24 atoms, 100 k-points): 72 s on 4 vCPUs (Intel Xeon).", "Together these used 6.7 vCPU-minutes."]}}